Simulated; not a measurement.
{"title": "Diffusion of Ti through V₂N, as an interstitial", "series": ["Guests in V₂N, between the sites", "Ti in conducting nitrides, between the sites"], "method": "Plane-wave PAW DFT in our DFT code, in a neutral periodic cell of the ideal crystal, of fixed size, at 0 K, with no zero-point energy or spin–orbit coupling. The learned potential PET-MAD-S 1.6 proposed starting structures, and gives none of the values. r²SCAN relaxed them with quicker settings: a 2×2×2 k-mesh, a smearing of 0.2 eV, coarser grids, larger cores for a host's late metals, and plane waves that fade out around 390 eV. r²SCAN's energies are single points at those structures, on a 6×6×6 mesh (interpolated from a coarser one) with that cutoff at 510 eV and a search for lower electronic and magnetic states, and are extrapolated from a smearing of 0.1 eV to none. PBEsol, RPBE and optB86b-vdW gave single points on the coarse mesh, with spin only where r²SCAN has moments and with those structures stretched to each one's own lattice, and take r²SCAN's correction for the mesh. HSE06 did likewise at r²SCAN's lattice, for r²SCAN's lowest form and highest saddle alone, though a hybrid on so coarse a mesh is unreliable in a conductor.", "search": "The potential found 35 forms and tried 156 paths between them. r²SCAN then made 34 relaxations, screened the saddles that could matter by single points, and made 26 climbing-image elastic bands, from bent starts. No saddle's vibrations were calculated. The search lets the guest push out a host atom that stays near, but adds no other defect to the ideal crystal. This is diffusion through the perfect lattice, while in a real film grain boundaries are often much faster.", "definitions": "The migration barrier is the highest saddle of the lowest path found on which the guest can travel without end, over the defect's lowest form. The highest saddle over the guest's own element is the solution energy plus the barrier. The guest comes from hexagonal close-packed Ti. A relaxation volume is by how much the defect would swell the crystal at a fixed shape (which the bulk modulus also assumes), and directions are on the conventional cell's three axes.", "known_errors": "Interstitials' barriers in compounds haven't been checked against measurements. In tests, a final mesh 1.6 times as dense moved 9 barriers by 0.01 eV on average (0.4% of their size, and 0.03 eV at most), and 21 vacancies' formation energies by 0.03 eV on average (1.4% of their size, and 0.13 eV at most). Cells of twice the size moved 14 barriers by 0.09 eV on average (3.0% of their size, and 0.39 eV at most), and 12 vacancies' formation energies by 0.07 eV on average (2.3% of their size, and 0.29 eV at most). VASP in our DFT code's place moved 7 barriers by 0.01 eV on average (0.3% of their size, and 0.02 eV at most), and 4 vacancies' formation energies by 0.01 eV on average (0.3% of their size, and 0.02 eV at most). The search can miss a lower path or form. Of 53 routes that a test searched again, twice as hard and with other potentials, 4 ended with a saddle or a resting form over 0.1 eV lower, and 2 with one that much higher, by up to 23% of the barrier. ", "doubts": ["Some of these results are doubtful; see the notes after them."], "host": {"name": "V₂N", "structure": "ε-Fe₂N type, a hexagonal metal with half its octahedral holes filled", "space_group": "P-31m (162)", "r²SCAN lattice constants, Å": [4.876, 4.876, 4.515], "r²SCAN bulk modulus, GPa": 287, "supercell": "108 sites, at least 10.75 Å from their images", "formation energy, eV per atom": {"r²SCAN": -1.1, "PBEsol": -1.12, "RPBE": -0.85, "optB86b-vdW": -1.1}, "r²SCAN mean Bader charges, e": {"V": 0.89, "N": -1.79}, "r²SCAN chemical potentials, in eV from the pure elements'": {"V-rich": {"V": 0.0, "N": -3.29}, "N-rich": {"V": -1.64, "N": 0.0}}}, "values": {"migration barrier, eV": {"r²SCAN": 1.65, "PBEsol": 1.51, "RPBE": 1.49, "optB86b-vdW": 1.53, "HSE06": 1.86}, "solution energy, eV": {"r²SCAN": 4.69, "PBEsol": 4.69, "RPBE": 4.66, "optB86b-vdW": 4.44}, "highest saddle over the guest's own element, eV": {"r²SCAN": 6.34, "PBEsol": 6.2, "RPBE": 6.16, "optB86b-vdW": 5.97}, "directions": "That barrier is for travel in all three dimensions.", "with the guest never resting on a host atom's site": {"lowest such form over the lowest of all, eV": {"r²SCAN": 0.91, "PBEsol": 0.75, "RPBE": 0.88, "optB86b-vdW": 0.74}, "migration barrier from that form, eV": {"r²SCAN": 0.98, "PBEsol": 1.06, "RPBE": 0.87, "optB86b-vdW": 1.04}}, "agreement": "r²SCAN, PBEsol, RPBE and optB86b-vdW put the migration barrier from 1.49 to 1.65 eV, a spread of 10% of r²SCAN's value."}, "rates": {"about": "Each is log₁₀ of a rate in s⁻¹, as ν exp(−E/kT) with that functional's energy. ν is 5.6 THz, the frequency in a sine-shaped well of the limiting hop's r²SCAN height, length and mass. That leaves out the entropy and the number of equivalent hops, which can add two or more decades, and an error of 0.1 eV is 0.75 decades at 400 °C.", "one interstitial's passages over the highest saddle": {"100 °C": {"r²SCAN": -9.5, "PBEsol": -7.6, "RPBE": -7.4, "optB86b-vdW": -7.9}, "400 °C": {"r²SCAN": 0.4, "PBEsol": 1.4, "RPBE": 1.6, "optB86b-vdW": 1.3}, "800 °C": {"r²SCAN": 5.0, "PBEsol": 5.7, "RPBE": 5.7, "optB86b-vdW": 5.6}}}, "the lowest form, in r²SCAN": {"form": "The guest is on a site of V, 0.11 Å from its centre. An atom of V (3.0 Å from the guest) lies off the sites, 2.18 Å from an atom of V.", "guest's nearest atoms' distances, Å": {"N": [2.02, 2.03, 2.05]}, "guest's Bader charge, e": 1.32, "guest's Bader volume, Å³": 9.7, "guest's moment, μB": 0.0, "relaxation volume, Å³": 15.6, "atoms around the guest (x y z from it, Å)": "N -0.88 -1.49 1.05; N -0.80 1.37 -1.26; N 1.64 -0.07 -1.22; V 0.90 -1.50 2.12; V 0.90 1.38 2.21; V 0.01 2.77 -0.08; V -2.11 -1.73 -0.54; V 2.48 1.33 -0.07; V 0.82 1.32 -2.37; V 2.45 -1.48 -0.11; V -1.23 -0.27 2.62; V 0.82 -1.48 -2.38; V -1.63 -0.05 -2.42; V -2.49 1.54 -0.24; V -2.75 -0.37 1.04; V 0.05 -2.97 -0.05; N 1.65 2.75 1.03; N -3.20 -0.12 -1.16"}, "the highest saddle, in r²SCAN": {"on a hop in which": "the guest moves 1.31 Å and an atom of V moves 1.23 Å", "guest's nearest atoms' distances, Å": {"N": [2.02, 2.13], "V": [2.05, 2.32, 2.36, 2.48, 2.49]}, "guest's Bader charge, e": 0.62, "guest's Bader volume, Å³": 10.6, "guest's moment, μB": 0.0, "relaxation volume, Å³": 16.5, "atoms around the guest (x y z from it, Å)": "N -0.26 -0.91 -1.78; V 0.78 1.51 -1.14; N -0.21 2.05 0.53; V -0.97 0.82 1.94; V -2.02 -0.95 -0.75; V 1.49 -0.88 1.78; V 0.63 -2.33 -0.62; V -1.87 2.01 -0.56; V -0.98 -2.13 1.61; V 1.48 1.98 1.57; N -0.20 -0.78 2.85; N 2.35 0.69 -1.86; V -0.99 0.59 -2.89; V 3.02 -0.71 -0.59; N 2.25 -2.20 0.51; N -2.65 0.62 -1.77; V 1.41 -0.76 -2.85"}, "path": {"about": "Energies here are r²SCAN's with the quicker settings, over form A, which is the lowest with the final ones. These hops can be repeated without end, and each round advances the guest by 2.44 Å along [1 0 0] on average.", "forms": {"A": {"energy, eV": 0.0, "form": "The guest is on a site of V, 0.11 Å from its centre. An atom of V (3.0 Å from the guest) lies off the sites, 2.18 Å from an atom of V."}, "B": {"energy, eV": 0.1, "form": "The guest is on a site of V, 0.02 Å from its centre. An atom of V (2.6 Å from the guest) lies off the sites, 2.17 Å from an atom of V."}, "C": {"energy, eV": 0.16, "form": "The guest is on a site of V, 0.09 Å from its centre. An atom of V (2.5 Å from the guest) lies off the sites, 2.14 Å from an atom of N."}, "D": {"energy, eV": 0.6, "form": "The guest is on a site of V, 0.39 Å from its centre. An atom of V (2.3 Å from the guest) lies off the sites, 2.16 Å from an atom of N."}, "E": {"energy, eV": 1.2, "form": "The guest lies off the sites, 1.6 Å from the nearest."}}, "hops": [{"from": "A", "to": "B", "in which": "an atom of V moves 1.3 Å and an atom of V moves 1.24 Å", "top, eV": 0.5}, {"from": "B", "to": "C", "in which": "an atom of V moves 0.68 Å", "top, eV": 0.38}, {"from": "C", "to": "D", "in which": "an atom of V moves 0.65 Å", "top, eV": 0.67}, {"from": "D", "to": "E", "in which": "the guest moves 1.31 Å and an atom of V moves 1.23 Å", "top, eV": 1.64}, {"from": "E", "to": "E", "in which": "the guest moves 1.0 Å", "top, eV": 1.58}, {"from": "E", "to": "D", "in which": "the guest moves 1.31 Å and an atom of V moves 1.23 Å", "top, eV": 1.64}, {"from": "D", "to": "C", "in which": "an atom of V moves 0.65 Å", "top, eV": 0.67}, {"from": "C", "to": "B", "in which": "an atom of V moves 0.68 Å", "top, eV": 0.38}, {"from": "B", "to": "A", "in which": "an atom of V moves 1.3 Å and an atom of V moves 1.24 Å", "top, eV": 0.5}]}, "notes_on_the_results": {"doubts": ["The search stopped with hops still untried that might give a lower path."]}, "run_times": ["r²SCAN relaxation of the perfect supercell, in our DFT code (108 atoms): 55 s on 16 vCPUs (AMD EPYC).", "r²SCAN single points at the full cutoff, on the fine mesh with a search for lower electronic states, and on the coarse mesh, in our DFT code, 7 runs (108 to 109 atoms): 657 to 1,798 s each on 16 vCPUs (AMD EPYC, Intel Xeon).", "single points in PBEsol, RPBE, optB86b-vdW, in our DFT code, 2 runs (108 to 109 atoms): 103 to 3,244 s each on 8 vCPUs (AMD EPYC, AMD EPYC 9755).", "relaxations of a reference crystal or molecule in each functional, in our DFT code, 8 runs (1 to 9 atoms): 7 to 49 s each on 8 vCPUs (AMD EPYC).", "a search for forms and paths with the learned potential PET-MAD-S 1.6, which only proposes structures (109 atoms): 2,377 s on 8 vCPUs (AMD EPYC).", "a stretch of the search for the lowest path, which is many r²SCAN relaxations and elastic bands, in our DFT code, 6 runs (109 atoms): 1,006 to 3,383 s each on 16 vCPUs (AMD EPYC, Intel Xeon).", "single points in HSE06, in our DFT code (109 atoms): 53 s on one H100."]}